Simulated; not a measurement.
{"material": "P2₁2₁2₁ As₂O₅(100) on Fd-3m Si(100)", "family": "junctions of semiconductors and insulators", "design": {"substrate": "Si", "film": "As2O5", "fit": 1}, "method": "One abrupt interface between two stoichiometric slabs in vacuum, at 0 K, with the film strained to the substrate. Indices are on the axes of each space group's standard setting. Each crystal was relaxed beforehand in r²SCAN+rVV10 in VASP. The learned potential PET-MAD ranked its faces and endings, and with D3 chose the arrangement, and but for magnetic metals and some other magnets set the film's thinning and inner displacements and each slab's far face, which DFT holds as they are. r²SCAN+rVV10 in our DFT code (PAW, 480 eV, dipole correction) relaxed up to 6 Å on each side of the interface, and the same atoms of each slab alone, for up to three pairs of endings. The values are those of the pair with the highest work of separation less the cost of its two cuts, which is the potential's less what the bare slabs gain in DFT. Band edges are those of the unstrained bulk crystals in HSE06, plus any spin–orbit shift from r²SCAN in VASP, lined up by the atoms' potentials in each slab's middle, and followed to the interface along any field there.", "check_against_measurements": {"summary": "The valence offsets were compared with published measurements on 103 pairs, whatever face was measured, and the conduction offsets on 40, many of them derived from measured gaps. They were 0.91 and 0.93 eV off (root mean square). Half of the valence offsets were within 0.38 eV, but 19 missed by over 1 eV, and the worst by 3.9 eV. Sorted afterwards, those with a face that is said to be made neutral by a partly filled plane, or with a warning of a field, did no better than predicting no change, and those with a gap of over 6 eV were about 1.2 eV off. The work and the dipole are unchecked. About a fifth of the library was added after this comparison: most of its magnets, ordered alloys and semimetals, every crystal of over 24 atoms, and those with Pr, Nd or a noble gas.", "properties": {"valence offset": {"bar": "missed, with a mean error in a change of 0.92 eV, against a bar of 0.35 and 1.76 for predicting no change", "least_change_taken_as_resolved": "0.95 eV"}, "conduction offset": {"bar": "missed, with a mean error in a change of 0.70 eV, against a bar of 0.35 and 1.42 for predicting no change", "least_change_taken_as_resolved": "0.95 eV"}}}, "known_limit": "Our DFT code often warns that a k-mesh, which is shifted off Γ, lacks the crystal's symmetry. For 107 bulk crystals with that warning, the HSE06 gaps were within 0.1 eV of VASP's. Its effect on the slabs is untested.", "warnings": ["Only those faces of As₂O₅ that have small cells were tried, so it may have one of lower energy.", "Nothing tests how far the two crystals would react in time, or whether this interface could be grown. Other faces, endings or oxygen contents can give very different values."], "caution": "Some of these results are doubtful; see the notes after them.", "substrate": {"formula": "Si", "space_group": "Fd-3m", "lattice_lengths_A": [5.431, 5.431, 5.431], "face": "(100)", "cells_in_the_ending": 1, "outer_planes_before_relaxing": "Si, Si at 1.4 Å, Si at 2.7 Å", "hse06_gap_eV": 1.12, "r2scan_rvv10_gap_without_spin_orbit_coupling_eV": 0.72, "spin_orbit_coupling_included": false, "bare_ionisation_energy_eV": 5.25, "bare_electron_affinity_eV": 4.14}, "film": {"formula": "As2O5", "space_group": "P2_12_12_1", "lattice_lengths_A": [4.635, 8.477, 8.655], "face": "(100)", "cells_in_the_ending": 1, "outer_planes_before_relaxing": "O, O₂ at 0.8 Å, As₂O at 1.2 Å, O at 1.4 Å (the cut goes through a plane of As₂O₃, and leaves it partly filled, with As₂O₂)", "on_the_relaxed_bare_face": "each element's outermost atom lies at a depth of 0.0 Å for O and 1.2 Å for As", "note": "The lattice lengths are the unstrained crystal's, and the bare levels the strained film's.", "hse06_gap_eV": 3.79, "r2scan_rvv10_gap_without_spin_orbit_coupling_eV": 2.52, "spin_orbit_coupling_included": true, "bare_ionisation_energy_eV": 9.8, "bare_electron_affinity_eV": 6.02}, "fit": "1 cell of As₂O₅(100) on 5 of Si(100), with [001] along [01-3], in 73.7 Å² and 207 atoms; the film is strained by +1.3% and −0.8% in the plane and −0.1% along its normal", "values": {"valence_offset_eV": -3.24, "conduction_offset_eV": -0.56, "work_of_separation_J_per_m2": 3.36, "shortest_distance_across_A": 1.56, "interface_dipole_eV": 1.31, "alignment": "staggered (type II), with the lower conduction edge in As₂O₅ and the higher valence edge in Si"}, "standard_errors": {}, "definitions": {"valence_offset_eV": "The film's valence edge less the substrate's.", "conduction_offset_eV": "The film's conduction edge less the substrate's.", "work_of_separation_J_per_m2": "The energy to part the interface into two relaxed slabs, with the film still strained.", "shortest_distance_across_A": "The shortest distance between an atom of the substrate and one of the film.", "interface_dipole_eV": "How far joining raises the film's levels against the substrate's, from where a common vacuum level puts them."}, "search": ["the learned potential PET-MAD, with D3's dispersion, relaxed 96 placings of 3 pairs of endings, and has a work of separation of 3.64 J/m² for this one", "Si ends, before relaxing and in one cell of its face, in Si, Si at 1.4 Å, Si at 2.7 Å", "As₂O₅ ends, before relaxing and in one cell of its face, in O, O₂ at 0.8 Å, As₂O at 1.2 Å, O at 1.4 Å (the cut goes through a plane of As₂O₃, and leaves it partly filled, with As₂O₂)", "the far face of Si, away from the interface, is capped with hydrogen, which the count of atoms includes", "As₂O₅ is chiral, and the search may have laid it in either hand"], "other_endings": ["in the same DFT with As₂O₅ ending in AsO, AsO₂ at 1.2 Å, O at 1.4 Å, O at 1.8 Å (the cut goes through a plane of As₂O₃, and leaves it partly filled, with AsO), which ranks 0.12 J/m² behind: valence offset −3.25 eV, conduction offset −0.57 eV, dipole +0.57 eV and work of separation 3.12 J/m², with a bare ionisation energy of 9.07 eV for As₂O₅ and O–Si nearest across (its joined cell's furthest atom, of O, moved 2.07 Å; less sure, for a field in a slab, charge in r²SCAN's own bands, states deep in a bare slab's gap, a rearranged joined cell, a rearranged bare slab and the start of a reaction or of mixing)", "in the same DFT with As₂O₅ ending in AsO, O₂ at 0.9 Å, AsO₂ at 1.3 Å, AsO₂ at 2.2 Å (the cut goes through a plane of As₂O₃, and leaves it partly filled, with AsO), which ranks 1.18 J/m² behind: valence offset −3.64 eV, conduction offset −0.97 eV, dipole +0.13 eV and work of separation 2.22 J/m², with a bare ionisation energy of 9.02 eV for As₂O₅ and O–Si nearest across (its joined cell's furthest atom, of As, moved 2.96 Å; less sure, for a field in a slab, charge in r²SCAN's own bands, a rearranged joined cell and the start of a reaction or of mixing)"], "bonding": "shortest distance across 1.56 Å (O–Si, the film's atom first); contacts within 1.17 times their covalent radii and 0.7 Å of both atoms' shortest: O–Si 8.1 per nm² at 1.56–1.69 Å", "structure": {"cell_A": [[3.84, 7.681, 0.0], [-7.681, 3.84, 0.0], [0.0, 0.0, 57.6]], "symbols": "Si Si Si Si Si Si Si Si Si Si Si Si Si Si Si Si Si H H Si Si Si Si Si Si Si Si Si Si Si Si Si Si Si Si Si H H Si Si Si Si Si Si Si Si Si Si Si Si Si Si Si Si Si H H Si Si Si Si Si Si Si Si Si Si Si Si Si Si Si Si Si H H Si Si Si Si Si Si Si Si Si Si Si Si Si Si Si Si Si H H O O O As As O O O O As As O O O O O O As As O O O O As As O O O O O O As As O O O O As As O O O O O O As As O O O O As As O O O O O O As As O O O O As As O O O O O O As As O O O O As As O O O O O O As As O O O O As As O O O O O O As As O O O O As As O O O", "substrate_atoms": 95, "positions_from_the_learned_potential_A": [[-1.92, 6.06, 8.31], [-3.84, 5.74, 9.6], [-3.84, 3.82, 10.96], [-1.92, 3.84, 12.32], [-1.92, 5.76, 13.67], [-3.84, 5.76, 15.03], [-3.84, 3.84, 16.39], [-1.92, 3.84, 17.74], [-1.92, 5.76, 19.1], [-3.84, 5.76, 20.46], [-3.84, 3.84, 21.82], [-1.92, 3.84, 23.17], [-1.92, 5.76, 24.53], [-3.85, 5.78, 25.9], [-3.82, 3.85, 27.24], [-1.81, 3.84, 28.44], [-1.36, 5.75, 29.71], [-1.93, 7.53, 8.09], [-1.92, 5.5, 6.94], [-1.92, 9.9, 8.31], [-3.84, 9.58, 9.6], [-3.84, 7.66, 10.96], [-1.92, 7.68, 12.32], [-1.92, 9.6, 13.67], [-3.84, 9.6, 15.03], [-3.84, 7.68, 16.39], [-1.92, 7.68, 17.74], [-1.92, 9.6, 19.1], [-3.84, 9.6, 20.46], [-3.84, 7.68, 21.82], [-1.92, 7.68, 23.17], [-1.92, 9.6, 24.53], [-3.85, 9.6, 25.93], [-3.89, 7.68, 27.31], [-1.9, 7.68, 28.56], [-2.29, 9.6, 29.79], [-5.77, 3.69, 8.09], [-1.92, 9.34, 6.94], [-5.76, 6.06, 8.31], [-0.0, 1.9, 9.6], [-3.84, 11.5, 10.96], [-5.76, 3.84, 12.32], [-5.76, 5.76, 13.67], [0.0, 1.92, 15.03], [0.0, 0.0, 16.39], [-5.76, 3.84, 17.74], [-5.76, 5.76, 19.1], [0.0, 1.92, 20.46], [-7.68, 3.84, 21.82], [-5.76, 3.84, 23.17], [-5.76, 5.76, 24.53], [0.01, 1.85, 25.87], [3.81, 7.66, 27.33], [-5.7, 3.87, 28.64], [-6.13, 5.68, 30.07], [-5.77, 7.53, 8.09], [-5.76, 5.5, 6.94], [1.92, 6.06, 8.31], [-0.0, 5.74, 9.6], [0.0, 3.82, 10.96], [1.92, 3.84, 12.32], [1.92, 5.76, 13.67], [0.0, 5.76, 15.03], [-0.0, 3.84, 16.39], [1.92, 3.84, 17.74], [1.92, 5.76, 19.1], [0.0, 5.76, 20.46], [0.0, 3.84, 21.82], [-5.76, 7.68, 23.17], [1.92, 5.76, 24.53], [0.02, 5.77, 25.87], [0.09, 3.8, 27.14], [1.87, 3.8, 28.71], [1.08, 5.76, 29.67], [1.91, 7.53, 8.09], [1.92, 5.5, 6.94], [-1.92, 2.22, 8.31], [-0.0, 9.58, 9.6], [0.0, 7.66, 10.96], [1.92, 7.68, 12.32], [-1.92, 1.92, 13.67], [-3.84, 1.92, 15.03], [-0.0, 7.68, 16.39], [1.92, 7.68, 17.74], [-1.92, 1.92, 19.1], [-3.84, 1.92, 20.46], [0.0, 7.68, 21.82], [1.92, 7.68, 23.17], [-1.92, 1.92, 24.53], [-3.84, 1.96, 25.86], [0.01, 7.73, 27.21], [1.83, 7.73, 28.7], [-1.64, 2.05, 29.94], [-1.93, 3.69, 8.09], [-1.92, 1.66, 6.94], [-0.73, 8.28, 50.66], [1.22, 6.28, 49.77], [-4.0, 8.86, 49.68], [-4.99, 4.0, 49.37], [-0.17, 7.43, 49.42], [0.88, 4.9, 49.58], [-1.1, 6.17, 48.67], [-6.63, 3.62, 48.77], [-4.0, 3.11, 48.25], [-3.4, 9.69, 48.45], [-0.09, 4.8, 48.06], [-4.87, 5.62, 48.48], [0.52, 8.33, 48.12], [-2.01, 8.85, 47.83], [0.45, 3.05, 47.81], [-1.66, 4.27, 47.47], [-4.45, 10.19, 47.16], [-0.49, 9.46, 47.09], [-5.72, 6.33, 47.21], [0.76, 5.6, 46.84], [-4.79, 7.7, 46.84], [-2.71, 2.1, 46.2], [-5.3, 2.85, 45.98], [-2.16, 3.67, 45.95], [2.34, 5.36, 45.94], [-0.72, 8.07, 45.9], [-6.02, 5.34, 45.87], [-3.43, 4.78, 45.63], [1.95, 6.96, 45.13], [-3.78, 9.01, 45.0], [-0.88, 3.47, 44.9], [-4.96, 4.14, 44.81], [0.34, 7.41, 44.78], [1.51, 4.34, 44.69], [-0.6, 6.02, 44.49], [-6.56, 3.8, 43.99], [-3.93, 3.14, 43.73], [-3.23, 9.88, 43.67], [0.06, 4.53, 43.66], [-4.68, 5.57, 43.64], [0.66, 8.37, 43.45], [-1.89, 8.89, 43.28], [0.4, 2.9, 42.88], [-1.53, 4.68, 42.7], [-4.42, 10.21, 42.53], [-0.38, 9.56, 42.48], [-5.67, 6.29, 42.48], [0.83, 5.52, 42.36], [-4.73, 7.68, 42.18], [-2.61, 2.24, 41.67], [-5.25, 2.9, 41.43], [-2.1, 3.84, 41.36], [2.29, 5.33, 41.35], [-0.65, 8.13, 41.33], [-6.0, 5.33, 41.14], [-3.44, 4.83, 40.96], [1.94, 6.97, 40.58], [-3.8, 9.04, 40.39], [-0.91, 3.51, 40.22], [-4.95, 4.15, 40.17], [0.34, 7.41, 40.17], [1.51, 4.35, 40.06], [-0.6, 6.02, 39.86], [-6.56, 3.8, 39.36], [-3.93, 3.14, 39.1], [-3.23, 9.88, 39.05], [0.06, 4.53, 39.03], [-4.68, 5.57, 39.01], [0.66, 8.37, 38.82], [-1.89, 8.89, 38.65], [0.4, 2.9, 38.25], [-1.53, 4.68, 38.08], [-4.42, 10.21, 37.9], [-0.38, 9.56, 37.85], [-5.67, 6.29, 37.85], [0.83, 5.52, 37.74], [-4.73, 7.68, 37.55], [-2.64, 2.23, 37.02], [-5.25, 2.96, 36.82], [-2.05, 3.8, 36.76], [2.29, 5.33, 36.76], [-0.67, 8.2, 36.59], [-5.89, 5.42, 36.4], [-3.33, 4.82, 36.25], [1.9, 6.95, 35.91], [-3.8, 9.06, 35.76], [-0.8, 3.38, 35.7], [-4.87, 4.16, 35.56], [0.3, 7.36, 35.51], [1.56, 4.35, 35.4], [-0.63, 5.96, 35.24], [-6.45, 3.82, 34.64], [-3.91, 3.0, 34.56], [-3.26, 9.94, 34.46], [0.04, 4.44, 34.49], [-4.49, 5.47, 34.17], [0.51, 8.19, 34.02], [-2.06, 8.92, 33.83], [0.61, 2.79, 33.58], [-1.46, 4.27, 33.48], [3.19, 6.54, 33.35], [-0.41, 9.55, 33.28], [-5.47, 6.33, 33.13], [0.79, 5.44, 33.12], [-4.64, 7.79, 32.75], [-2.23, 2.66, 31.35], [-3.19, 9.59, 31.04], [-1.05, 4.05, 31.81], [2.28, 5.51, 32.21], [-5.47, 5.53, 31.59], [-2.02, 5.47, 31.2], [-0.06, 1.72, 30.25]], "relaxed_positions_A": [[-1.92, 6.06, 8.31], [-3.84, 5.74, 9.6], [-3.84, 3.82, 10.96], [-1.92, 3.84, 12.32], [-1.92, 5.76, 13.67], [-3.84, 5.76, 15.03], [-3.84, 3.84, 16.39], [-1.92, 3.84, 17.74], [-1.92, 5.76, 19.1], [-3.84, 5.76, 20.46], [-3.84, 3.84, 21.82], [-1.92, 3.84, 23.17], [-1.92, 5.76, 24.53], [-3.86, 5.78, 25.91], [-3.84, 3.84, 27.23], [-1.85, 3.81, 28.43], [-1.36, 5.72, 29.67], [-1.93, 7.53, 8.09], [-1.92, 5.5, 6.94], [-1.92, 9.9, 8.31], [-3.84, 9.58, 9.6], [-3.84, 7.66, 10.96], [-1.92, 7.68, 12.32], [-1.92, 9.6, 13.67], [-3.84, 9.6, 15.03], [-3.84, 7.68, 16.39], [-1.92, 7.68, 17.74], [-1.92, 9.6, 19.1], [-3.84, 9.6, 20.46], [-3.84, 7.68, 21.82], [-1.92, 7.68, 23.17], [-1.92, 9.6, 24.53], [-3.86, 9.6, 25.93], [-3.92, 7.68, 27.32], [-1.93, 7.67, 28.58], [-2.26, 9.59, 29.83], [-5.77, 3.69, 8.09], [-1.92, 9.34, 6.94], [-5.76, 6.06, 8.31], [-0.0, 1.9, 9.6], [-3.84, 11.5, 10.96], [-5.76, 3.84, 12.32], [-5.76, 5.76, 13.67], [0.0, 1.92, 15.03], [0.0, 0.0, 16.39], [-5.76, 3.84, 17.74], [-5.76, 5.76, 19.1], [0.0, 1.92, 20.46], [-7.68, 3.84, 21.82], [-5.76, 3.84, 23.17], [-5.76, 5.76, 24.53], [-0.0, 1.85, 25.87], [3.78, 7.67, 27.33], [-5.73, 3.86, 28.64], [-6.13, 5.7, 30.05], [-5.77, 7.53, 8.09], [-5.76, 5.5, 6.94], [1.92, 6.06, 8.31], [-0.0, 5.74, 9.6], [0.0, 3.82, 10.96], [1.92, 3.84, 12.32], [1.92, 5.76, 13.67], [0.0, 5.76, 15.03], [0.0, 3.84, 16.39], [1.92, 3.84, 17.74], [1.92, 5.76, 19.1], [0.0, 5.76, 20.46], [0.0, 3.84, 21.82], [-5.76, 7.68, 23.17], [1.92, 5.76, 24.53], [0.02, 5.77, 25.89], [0.07, 3.78, 27.15], [1.84, 3.84, 28.72], [1.03, 5.76, 29.76], [1.91, 7.53, 8.09], [1.92, 5.5, 6.94], [-1.92, 2.22, 8.31], [-0.0, 9.58, 9.6], [0.0, 7.66, 10.96], [1.92, 7.68, 12.32], [-1.92, 1.92, 13.67], [-3.84, 1.92, 15.03], [0.0, 7.68, 16.39], [1.92, 7.68, 17.74], [-1.92, 1.92, 19.1], [-3.84, 1.92, 20.46], [0.0, 7.68, 21.82], [1.92, 7.68, 23.17], [-1.92, 1.92, 24.53], [-3.85, 1.95, 25.85], [-0.01, 7.74, 27.22], [1.79, 7.7, 28.71], [-1.62, 2.02, 29.93], [-1.93, 3.69, 8.09], [-1.92, 1.66, 6.94], [-0.61, 8.31, 50.68], [1.33, 6.31, 49.79], [-3.88, 8.89, 49.7], [-4.87, 4.03, 49.39], [-0.05, 7.46, 49.44], [0.99, 4.92, 49.59], [-0.98, 6.2, 48.69], [-6.51, 3.65, 48.79], [-3.88, 3.13, 48.26], [-3.28, 9.72, 48.47], [0.02, 4.83, 48.08], [-4.75, 5.65, 48.5], [0.64, 8.36, 48.14], [-1.89, 8.88, 47.84], [0.57, 3.07, 47.82], [-1.54, 4.3, 47.49], [-4.33, 10.22, 47.18], [-0.37, 9.49, 47.1], [-5.6, 6.35, 47.22], [0.87, 5.63, 46.86], [-4.67, 7.72, 46.86], [-2.6, 2.13, 46.21], [-5.18, 2.88, 46.0], [-2.04, 3.7, 45.96], [2.46, 5.39, 45.95], [-0.6, 8.1, 45.92], [-5.9, 5.37, 45.89], [-3.31, 4.81, 45.65], [2.07, 6.99, 45.15], [-3.66, 9.03, 45.02], [-0.76, 3.49, 44.92], [-4.84, 4.17, 44.83], [0.46, 7.44, 44.8], [1.63, 4.36, 44.7], [-0.48, 6.05, 44.51], [-6.44, 3.83, 44.0], [-3.81, 3.17, 43.75], [-3.11, 9.9, 43.69], [0.17, 4.56, 43.67], [-4.56, 5.6, 43.66], [0.78, 8.4, 43.47], [-1.77, 8.91, 43.29], [0.52, 2.92, 42.9], [-1.41, 4.71, 42.72], [-4.3, 10.23, 42.55], [-0.26, 9.59, 42.5], [-5.55, 6.32, 42.5], [0.95, 5.55, 42.38], [-4.62, 7.71, 42.2], [-2.49, 2.27, 41.69], [-5.14, 2.93, 41.45], [-1.98, 3.87, 41.38], [2.41, 5.36, 41.36], [-0.53, 8.16, 41.35], [-5.89, 5.36, 41.15], [-3.32, 4.86, 40.98], [2.06, 6.99, 40.59], [-3.68, 9.07, 40.41], [-0.79, 3.53, 40.24], [-4.84, 4.18, 40.19], [0.46, 7.44, 40.19], [1.63, 4.37, 40.08], [-0.48, 6.05, 39.88], [-6.44, 3.83, 39.38], [-3.81, 3.17, 39.12], [-3.11, 9.9, 39.06], [0.17, 4.56, 39.04], [-4.56, 5.6, 39.03], [0.78, 8.4, 38.84], [-1.77, 8.91, 38.66], [0.52, 2.92, 38.27], [-1.41, 4.71, 38.09], [-4.3, 10.23, 37.92], [-0.26, 9.59, 37.87], [-5.55, 6.32, 37.87], [0.95, 5.55, 37.75], [-4.62, 7.71, 37.57], [-2.5, 2.26, 37.07], [-5.11, 2.99, 36.85], [-1.92, 3.83, 36.76], [2.41, 5.35, 36.75], [-0.55, 8.21, 36.63], [-5.77, 5.44, 36.45], [-3.21, 4.84, 36.27], [2.0, 6.99, 35.96], [-3.68, 9.09, 35.83], [-0.67, 3.41, 35.72], [-4.75, 4.19, 35.55], [0.4, 7.37, 35.53], [1.68, 4.37, 35.43], [-0.52, 5.97, 35.25], [-6.32, 3.84, 34.7], [-3.79, 3.0, 34.59], [-3.17, 9.98, 34.5], [0.18, 4.44, 34.45], [-4.41, 5.46, 34.17], [0.62, 8.2, 34.05], [-1.95, 8.93, 33.92], [0.73, 2.8, 33.64], [-1.36, 4.28, 33.51], [3.27, 6.58, 33.48], [-0.33, 9.55, 33.3], [-5.37, 6.33, 33.1], [0.92, 5.42, 33.12], [-4.52, 7.76, 32.7], [-2.2, 2.65, 31.37], [-3.06, 9.61, 31.16], [-1.01, 4.03, 31.81], [2.45, 5.54, 32.16], [-5.46, 5.5, 31.58], [-1.97, 5.43, 31.21], [-0.04, 1.72, 30.3]], "largest_force_eV_per_A": 0.054}, "notes_on_the_results": {"warnings": ["The slab of As₂O₅ carries a field, by which its levels are put 0.23 eV lower at the interface than in its middle. The values are less sure for that.", "As₂O₅'s bare levels, and so the dipole, are those of its partly filled plane, and may be far from a real surface's. So may the line-up, where the crystals hardly bond.", "The joined cell has rearranged, moving an atom of O in As₂O₅ by 2.3 Å, and another search could end elsewhere.", "The crystals have begun to react or mix, and the values include that. These atoms have lost at least half of their shortest bonds to their own crystal, and are bonded to the other: 3 O of As₂O₅ (from As to Si)."]}, "run_times": ["structure search with the learned potential PET-MAD and D3 (207 atoms): 1,224 s on 16 vCPUs (AMD EPYC).", "r²SCAN+rVV10 potentials and edges of a bulk crystal in our DFT code, 2 runs (2 to 28 atoms): 5 to 23 s each on 16 vCPUs (Intel Xeon).", "HSE06 band edges of a bulk crystal in our DFT code (2 atoms): 6 s on 16 vCPUs (Intel Xeon).", "HSE06 band edges of a bulk crystal in our DFT code (28 atoms): 14 s on 60 vCPUs (AMD EPYC).", "r²SCAN+rVV10 relaxation of a slab in our DFT code, 7 runs (95 to 207 atoms): 71 to 1,163 s each on 16 vCPUs (AMD EPYC, Intel Xeon).", "r²SCAN+rVV10 single point of a slab in our DFT code, 7 runs (95 to 207 atoms): 54 to 409 s each on 16 vCPUs (AMD EPYC)."]}